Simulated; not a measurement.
{"kind": "a ferroelectric domain wall", "material": "BaTiO₃", "phase": "the tetragonal perovskite (P4mm), whose non-polar parent is cubic", "condition": "on its own relaxed lattice", "wall": "180° wall on (100)", "method": "Plane-wave PAW DFT at 0 K, with no applied field and no zero-point energy, in the DFT code, whose builds are named with the runs below. The main method is r²SCAN+rVV10, on whose forces the structures were relaxed. The periodic cell has 45 sites and two walls, and is 36 Å long. The learned potential PET-MAD proposed some starts and steps.", "no_result": "On relaxing in r²SCAN+rVV10, even a single domain left its structure, once its symmetry was no longer held.", "run_times": ["r²SCAN+rVV10 relaxation of the unit cell, with starts or steps proposed by the learned potential PET-MAD, and its Berry phases (5 atoms): 33 s on 8 vCPUs (AMD EPYC).", "r²SCAN+rVV10 relaxations and elastic bands of a clean wall in the DFT code, with starts or steps proposed by the learned potential PET-MAD (45 atoms): 197 s on 8 vCPUs (AMD EPYC).", "r²SCAN relaxation of the unit cell, with starts or steps proposed by the learned potential PET-MAD, and its Berry phases (5 atoms): 33 s on 8 vCPUs (AMD EPYC).", "r²SCAN relaxations and elastic bands of a clean wall in the DFT code, with starts or steps proposed by the learned potential PET-MAD (45 atoms): 177 s on 8 vCPUs (AMD EPYC).", "PBEsol relaxation of the unit cell, with starts or steps proposed by the learned potential PET-MAD, and its Berry phases (5 atoms): 43 s on 8 vCPUs (AMD EPYC).", "PBEsol relaxations and elastic bands of a clean wall in the DFT code, with starts or steps proposed by the learned potential PET-MAD (45 atoms): 149 s on 8 vCPUs (AMD EPYC)."]}